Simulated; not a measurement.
{"film": "amorphous In₂O₃", "defect": "one added F", "series": "Added F atoms in amorphous In₂O₃, from site to site", "method": "Plane-wave PAW DFT in our DFT code, at the one k-point (¼, ¼, ¼) and at the film's own fixed lattice. r²SCAN found the structures, with the middle of a smooth cutoff at 330 eV in the searches and then at 540 eV. HSE06, DD-PBE0 and HISS are single points at those structures, at 510 eV. DD-PBE0 has 1/ε∞ = 0.243 of exact exchange, by the film's calculated ε∞, and HISS is a double range-separated hybrid. An even number of electrons was relaxed without spin, and then tested for a lower magnetic state in r²SCAN, but not in the hybrids. \"HSE06, relaxed\" is no single point, but has each structure converged again in HSE06. At each charge DFT relaxed starting structures about the site. Where a first round of those gave a form of the wanted sort, with an even number of electrons, a learned potential proposed more. The lowest form of that sort was taken, which needn't be the lowest in the cell. Where hops were searched, it then settled, step by step, into any lower minimum that it reaches with its charge kept, either over less than 0.2 eV or, if that minimum is no hop away, by a way no higher than its lowest hop. The film wasn't annealed about it. Only the ion F⁻ was searched, between the film's atoms or in the place of an O that it pushes out. The first starts lay within about 3.5 Å of the chosen O, and were followed wherever they relaxed to. A hop moves the defect by over 1.5 Å, or changes which anions are bonded to each other. It keeps its charge all the way, and in r²SCAN has a barrier back of at least 0.15 eV. Ways on which the charge leaves for a band weren't aimed at, and don't count. A move of under 2.5 Å counts only if the ion both loses a metal and gains one. Changing places with an O was hardly searched. A hop may only cross the void that it's in, and leaving that can take several times as much, so the lowest doesn't show how mobile it is. A hop's barrier is r²SCAN's highest saddle over the start, with no zero-point energy or correction for images. Where it has several, those within 0.1 eV of that one were tested too, and some lower ones, as where its prefactor is large. Its rate adds the waiting time over any of them that lengthens the wait by a quarter or more in some method. An untested one may still be the slowest. A rate is along that one way, and counts no time in any minimum but the start. A hop's end may fall further. A single hop may be undone, so these aren't the activation energies of diffusion. Climbing-image nudged elastic bands (NEBs) ran towards the likeliest neighbouring minima. A saddle was sought at each hump, and any that converged was relaxed down both sides, until saddles, or NEBs with no hump, joined the two ends, or a few rounds had run. The lowest hops found are given, with each sort of end in turn. Rates are from harmonic transition-state theory with quantum modes and no thermal expansion, times Skodje and Truhlar's tunnelling factor for a parabolic barrier. A prefactor is one saddle's rate divided by exp(−barrier/kT), so it includes the zero-point energy, which the barrier leaves out. Every method's rate has r²SCAN's prefactor, in which any other mode within 15 cm⁻¹ of zero counts as 15. The modes are the whole cell's, at the lower cutoff. Structures and charges are r²SCAN's. A way that was still unjoined after a few rounds of NEBs was dropped, unless those put it under every joined hop, in which case more were run. In, Ga and Zn count as bonded to O, F or N within 2.65, 2.35 and 2.5 Å, and to Cl within 0.35 more. Two anions are bonded within 2.1 Å, or 2.3 with Cl. A metal's count of O leaves out an added O₂. Its bond to O is broken or made if it passes that length by 0.15 Å on both sides.", "film's_making": "The film is modelled by 7 cubic, periodic and stoichiometric cells of 180 atoms, with no surface and no hydrogen of their own. A learned potential cooled each from a melt, at 30 K/ps from 1,900 to 700 K, at no pressure. Most compositions were cooled more slowly, but those like this one then tend to crystallise. 5 more of this film's cells were dropped for beginning to crystallise. r²SCAN relaxed the cells to zero pressure, though a cube keeps a shear stress of about 1 GPa, and aged them: it put a vacancy (neutral, and +2) or a proton at each O, or a hydride beside each metal atom, relaxed, undid that and relaxed again, and kept any form that was over 0.04 eV lower with no O–O or metal–metal bond. A wider search can still find lower ones. A sputtered or ALD film isn't made so, and its structure may differ.", "known_errors": "At 14 sites of seven such defects in two compositions, r²SCAN's search was repeated with about twice the starts and paths. Two, of F and Cl in an O's place, found lower starts and hadn't ended. Of the others' 14 lowest barriers, eight stayed within 0.05 eV, and six fell, by 3 to 23%, so a lower hop is often missed. Converged again in cells four times as large, in r²SCAN at the lower cutoff, 13 barriers moved by 0.06 eV (root mean square; 4% of their mean), and one of them by about 20%. Another, which moves 26 atoms, didn't converge there. At the same structures, 94 r²SCAN barriers, none of them O₂'s, differed in VASP by 0.05 eV (root mean square; 4% of their mean), and the oxide ion's by 9%. Against the RPA at the same structures, 131 barriers of F, Cl, N₂ and the oxide ion differed by 8% in r²SCAN, 4% in HSE06, 5% in DD-PBE0 and 14% in HISS (root mean squares, over their mean of 1.3 eV). These defects' prefactors weren't tested, and nor was the harmonic approximation.", "lab_check": "We know of no measured barrier or rate that is surely this defect's, so these values are unchecked.", "cell": {"atoms": "In72 O108", "side_Å": 13.45, "film's_density_g/cm³": 6.77}, "site": "cell 6, site 162, an O that was chosen at random, apart from its cell's others", "charges": [{"charge": "−1", "start": {"it_is": "a fluoride ion", "its_anions": [{"atom": "F", "its_metals_(and_how_many_O_each_has)": "In at 2.23 Å (5 O), In at 2.40 Å (5 O), In at 2.41 Å (5 O), In at 2.58 Å (4 O)", "Bader_charge_e": -0.82}]}, "search": "21 relaxations at neighbouring places, 31 NEBs and 12 saddles, some of which may be the same", "hops": [{"hop": "F moves to another place", "its_move_Å": 4.56, "its_metals": {"kept": "In", "lost": "In3", "gained": "In2"}, "saddles_on_the_way": 1, "film's_change": {"furthest_move": "F by 4.56 Å", "move_over_0.5_Å": "1 F and 1 O"}, "saddle": {"its_unstable_mode_moves_most": "F", "its_anions": [{"atom": "F", "its_metals_(and_how_many_O_each_has)": "In at 2.11 Å (4 O), In at 2.37 Å (6 O)", "Bader_charge_e": -0.81}], "atoms_within_3.5_Å_of_the_moving_F_xyz": "F 0.00 0.00 0.00; In 1.12 1.52 -0.94; In -1.21 0.89 1.84; O -0.58 -2.43 -0.14; O -0.13 2.52 0.48; O 1.83 -0.33 -1.80; O -0.06 -0.71 2.52; O -2.52 0.74 0.11; In -2.24 -1.20 -0.79; In 0.73 -2.33 1.49; In 0.57 -2.25 -2.01; O 0.26 1.57 -2.83; O -1.34 -1.46 -2.72; In -1.87 2.76 -0.60", "imaginary_wavenumber_cm⁻¹": 67}, "end": {"it_is": "a fluoride ion", "its_anions": [{"atom": "F", "its_metals_(and_how_many_O_each_has)": "In at 2.16 Å (4 O), In at 2.17 Å (5 O), In at 2.50 Å (5 O)", "Bader_charge_e": -0.79}]}, "end_over_the_start_eV": {"r²SCAN": 1.08, "HSE06": 0.95, "DD-PBE0": 0.96, "HISS": 0.86, "HSE06, relaxed": 0.95}, "barrier_eV": {"r²SCAN": 1.44, "HSE06": 1.53, "DD-PBE0": 1.52, "HISS": 1.7, "HSE06, relaxed": 1.51}, "barrier's_range_across_methods": {"eV": 0.26, "percent_of_their_mean": 17}, "zero-point_change_eV": -0.02, "rates": {"100 °C": {"prefactor_THz": 6.1, "log10_of_the_rate_per_second": {"r²SCAN": -6.6, "HSE06": -7.8, "DD-PBE0": -7.8, "HISS": -10.1, "HSE06, relaxed": -7.7}, "range_in_decades": 3.5}, "250 °C": {"prefactor_THz": 5.8, "log10_of_the_rate_per_second": {"r²SCAN": -1.1, "HSE06": -1.9, "DD-PBE0": -1.9, "HISS": -3.6, "HSE06, relaxed": -1.8}, "range_in_decades": 2.5}, "400 °C": {"prefactor_THz": 5.6, "log10_of_the_rate_per_second": {"r²SCAN": 2.0, "HSE06": 1.3, "DD-PBE0": 1.4, "HISS": 0.0, "HSE06, relaxed": 1.4}, "range_in_decades": 2.0}}}, {"hop": "F moves to another place", "its_move_Å": 4.55, "its_metals": {"kept": "none", "lost": "In4", "gained": "In3"}, "saddles_on_the_way": 2, "film's_change": {"furthest_move": "F by 4.55 Å", "move_over_0.5_Å": "1 F, 9 O and 2 In", "bonds_broken": "9 In–O", "bonds_made": "7 In–O"}, "saddle": {"its_unstable_mode_moves_most": "F", "its_anions": [{"atom": "F", "its_metals_(and_how_many_O_each_has)": "In at 1.97 Å (4 O), In at 2.05 Å (5 O)", "Bader_charge_e": -0.78}], "atoms_within_3.5_Å_of_the_moving_F_xyz": "F 0.00 0.00 0.00; In -0.40 -1.40 -1.33; In 0.56 1.21 1.56; O -1.15 2.19 0.24; O 1.52 -2.14 -0.53; O -1.59 0.14 -2.29; O -0.79 -0.07 2.69; O 2.26 -0.02 1.73; O 1.83 2.42 0.11; In -2.70 1.32 -0.86; In 0.22 3.19 -0.94; O 0.60 -1.18 -3.15", "imaginary_wavenumber_cm⁻¹": 117}, "end": {"it_is": "a fluoride ion", "its_anions": [{"atom": "F", "its_metals_(and_how_many_O_each_has)": "In at 2.10 Å (4 O), In at 2.45 Å (5 O), In at 2.48 Å (5 O)", "Bader_charge_e": -0.8}]}, "end_over_the_start_eV": {"r²SCAN": 1.33, "HSE06": 1.32, "DD-PBE0": 1.33, "HISS": 1.47}, "barrier_eV": {"r²SCAN": 1.78, "HSE06": 1.71, "DD-PBE0": 1.72, "HISS": 1.81, "HSE06, relaxed": 1.69}, "barrier's_range_across_methods": {"eV": 0.12, "percent_of_their_mean": 7}, "zero-point_change_eV": 0.04, "rates": {"100 °C": {"prefactor_THz": 1.1, "log10_of_the_rate_per_second": {"r²SCAN": -12.0, "HSE06": -11.1, "DD-PBE0": -11.2, "HISS": -12.4, "HSE06, relaxed": -10.8}, "range_in_decades": 1.6}, "250 °C": {"prefactor_THz": 1.3, "log10_of_the_rate_per_second": {"r²SCAN": -5.0, "HSE06": -4.4, "DD-PBE0": -4.4, "HISS": -5.3, "HSE06, relaxed": -4.2}, "range_in_decades": 1.1}, "400 °C": {"prefactor_THz": 1.4, "log10_of_the_rate_per_second": {"r²SCAN": -1.2, "HSE06": -0.7, "DD-PBE0": -0.7, "HISS": -1.4, "HSE06, relaxed": -0.5}, "range_in_decades": 0.9}}, "notes": ["At the end, relaxing in HSE06 led to another structure, with a move of 0.7 Å, so that has no value."]}], "barriers_of_the_other_hops_that_were_found,_in_r²SCAN_at_the_lower_cutoff_eV": [2.42]}], "note_on_the_runs": "A run of rough relaxations has up to four, with the time of all and the steps of the longest.", "run_times": ["rough r²SCAN relaxations of a search, in our DFT code, 6 runs (181 atoms): 245 to 1,308 s each on 4 vCPUs (AMD EPYC, Intel Xeon).", "rough r²SCAN bands, with their saddles and descents, in our DFT code, 31 runs (181 atoms): 559 to 8,742 s each on 4 vCPUs (AMD EPYC, AMD EPYC 9755, Intel Xeon).", "r²SCAN saddle search and single point, in our DFT code, 2 runs (181 atoms): 342 to 367 s each on 8 vCPUs (AMD EPYC 9755).", "single points in HSE06, DD-PBE0, HISS, with the search for lower states, in our DFT code, 4 runs (181 atoms): 40 to 47 s each on one H100.", "HSE06 saddle search and single point, in our DFT code, 2 runs (181 atoms): 32 to 38 s each on one H100.", "r²SCAN relaxation and single point, in our DFT code, 2 runs (181 atoms): 284 to 299 s each on 8 vCPUs (AMD EPYC 9755).", "HSE06 relaxation and single point, in our DFT code, 2 runs (181 atoms): 24 to 31 s each on one H100.", "the whole cell's rough r²SCAN force constants, by finite differences, in our DFT code, 3 runs (181 atoms): 226 to 231 s each on one H100."]}